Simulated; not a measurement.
{"formula": "AgSe", "space_group": "Cmcm", "property": "plasma frequency and Fermi velocity", "method": {"name": "r²SCAN+rVV10", "program": "The DFT code and BoltzTraP2 26.3.1", "known_error": "In our tests on 28 metals, its plasma frequencies missed the measured ones by 13% in the median and were mostly too high, most of all in the magnets Fe and FeSn, at 1.7 and 2.6 times the measured."}, "notes": ["BoltzTraP2 interpolated the bands from 376 irreducible k-points. The sums over the Fermi surface are at 300 K, without spin–orbit coupling. The plasma frequency is Drude's, unscreened. All electrons are taken to have one mean free path λ, which isn't calculated. Correlations that make electrons heavier are left out."], "caution": "The crystal's structure or ground state is in some doubt; see the notes after the results.", "structure": {"cell": {"a": 4.218, "b": 7.751, "c": 17.933}, "sites": [["Ag", "4c", 0, 0.0517, 0.25], ["Ag", "8f", 0, 0.1534, 0.6092], ["Se", "4c", 0, 0.7276, 0.25], ["Se", "8f", 0, 0.4832, 0.5652]], "relaxed_in": "r²SCAN+rVV10", "starting_structure": "a guess, made by putting other elements into another crystal's structure, and relaxing or resizing it with learned potentials"}, "values": {"plasma_frequency_eV": 3.01, "rms_fermi_velocity_1e5_m_per_s": 5.0, "resistivity_times_mean_free_path_1e-16_ohm_m2": 27.9, "lowest_plasma_frequency_eV": 1.16, "highest_plasma_frequency_eV": 3.68, "resistivity_times_mean_free_path_along_best_axis_1e-16_ohm_m2": 18.1, "resistivity_times_mean_free_path_along_worst_axis_1e-16_ohm_m2": 165}, "ground_state": {"method": "r²SCAN+rVV10", "program": "dft", "energy_above_hull_meV_per_atom": 65, "magnetic_order": "none"}, "notes_on_the_results": {"notes": ["The plasma frequency is 3.68 eV along a, 3.50 along b and 1.16 along c, with a root mean square of 3.01. On their own k-mesh, these sums have 0.34 states per eV and atom at the Fermi level.", "The resistivity times λ is 18.1 × 10⁻¹⁶ Ω m² along a, 21.7 along b and 165 along c, with a harmonic mean of 27.9.", "The remaining notes are on the crystal's structure and ground state.", "Another structure of this formula, one built by analogy with a form of AgTe, in space group Pnma, lies 27 meV per atom below the crystal."]}, "run_times": {"this_property": ["r²SCAN+rVV10 single point with band energies, 5 runs (12 atoms, 192 k-points): from 10 s (bands at 72 k-points) to 39 s (bands at 320 k-points) on 16 vCPUs, summing to 2.1 min.", "BoltzTraP2, band interpolation and Boltzmann transport, 3 runs (12 atoms, 8 bands): from 4 s (72 irreducible k-points) to 4 s (376 irreducible k-points) on 4 vCPUs (AMD EPYC), summing to 12 s.", "Together these used 35 vCPU-minutes."]}}